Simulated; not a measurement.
{"subject": "a clean grain boundary", "material": "Si (diamond)", "boundary": "Σ5 (310)[001] symmetric tilt boundary", "method": "Plane-wave PAW DFT in our DFT code, at 0 K, without vibrations or spin–orbit coupling. The cell is a periodic bicrystal of 72 atoms, with two equivalent boundaries about 16 Å apart. r²SCAN relaxed its atoms (to 0.01 eV/Å, from a shaken start in place of the program's test for saddles) and its third vector, with the other two held at r²SCAN's bulk lattice. The boundary's energy is the bicrystal's excess over the perfect crystal, on the same k-points in the plane. The work of separation is the energy to part one boundary into two faces in the same repeat, so it has no plastic work and no larger reconstruction. The faces are as the cut leaves them, and may keep part of the boundary. r²SCAN relaxed the faces on a coarser mesh, and their energy is on the bicrystal's. The values in HSE06 and PBEsol are single points on r²SCAN's structures, scaled evenly to each method's own bulk volume. The bicrystal's mesh has 8 k-points (6 in HSE06), a Gaussian smearing of 0.01 eV is extrapolated to none, and the smooth cutoff's middle is 450 eV in r²SCAN, 300 eV in HSE06 and 450 eV in PBEsol. The search for lower electronic states was on for these energies.", "search": "Potentials only proposed the structures. 964 trials, many with annealing, varied the grains' slide and the boundary's number of atoms, in repeats of up to 3 coincidence cells. Most ran on Tersoff's and Kumagai's potentials for silicon, scaled to this lattice, and the learned potential PET-MAD ranked the best. The first two searches, which were independent, ended on the same energy. r²SCAN relaxed 2 candidates, and this is the lowest that ended soundly, or the simplest within 0.003 J/m² plus 0.7% of it. The cut is the weakest that the potential found among 41 flat and wavy ones, with the two weakest compared in r²SCAN.", "lab_check": "Our energies of semiconductors' boundaries have no lab check, as we found no usable measurement in Si or Ge.", "our_tests": "These are of samples from all our crystals. Of 62 boundaries searched again, about three times as long and from other seeds, 4 fell by 3 to 5% in energy and no other by over 1%. In 30, grains 1.7 times as thick changed the energy by 1.3% on average (at most 6.5%), and the excess volume by 0.03 Å (10% of its mean). Relaxing 13 again, with no symmetry and the program's own tolerances and test for saddles, left 12 within 0.5%, while one grain of the other transformed. On six, VASP's r²SCAN was within 3% of our DFT code's in the work of separation, and in the energy within 4%, or 0.003 J/m² for a twin of 0.02.", "doubts": ["Its work of separation is an upper bound, as a larger repeat or a further search may find a weaker cut."], "geometry": {"relation": "The upper grain is the lower one turned by 180° about the boundary's normal.", "disorientation_deg": 36.9, "lower_grain's_directions": {"x": "[001]", "y": "[1-30]"}, "r²SCAN_lattice_constants_A": [5.444, 5.444, 5.444], "in_series": ["symmetric tilt about [001], at 36.9° (the tilt angle, which is 0° on (100))", "the misorientation of the (310) twin, on other planes through [001], at 0.0° (the plane's inclination to (310))"]}, "boundary_energy_J_m2": {"r²SCAN": 0.402, "HSE06": 0.402, "PBEsol": 0.319}, "work_of_separation_J_m2": {"r²SCAN": 2.89, "HSE06": 2.88, "PBEsol": 2.73}, "agreement": "The methods agree on the sign of the boundary's energy, and span 21% of r²SCAN's value. The methods agree on the sign of the work of separation, and span 6% of r²SCAN's value.", "in_the_RPA": {"method": "The RPA on r²SCAN's orbitals, structure and lattice, with a screening cutoff of 400 eV, beside r²SCAN on the same coarse mesh. Its convergence wasn't tested.", "mesh": [3, 2, 1], "boundary_energy_J_m2": {"RPA": 0.451, "r²SCAN": 0.402}}, "r²SCAN_form": {"about": "A bond joins atoms within 2.95 Å. An atom is disturbed if its nearest shells, of twelve or more atoms, lie, as a root mean square, over a tenth of the shortest bond from their places in either grain. A hole's radius is the distance from its middle to the nearest nucleus. Counts are for one boundary.", "excess_volume_A3_per_A2": 0.14, "repeat_in_coincidence_cells": 1, "repeat's_area_A2": 46.9, "the_boundary's_plane_is": "no mirror or glide plane", "disturbed_atoms_per_nm2": 34.1, "net_bonds_missing_per_nm2": 0.0, "bonds_cut_in_separation_per_nm2": 8.5, "shortest_distances_A": {"bicrystal": {"Si–Si": 2.32}, "bulk": {"Si–Si": 2.36}}, "roomiest_hole's_radius_A": {"bicrystal": 2.53, "bulk": 2.36}}, "r²SCAN_sites": {"about": "The 10 most disturbed of the boundary's unlike sites, and then the bulk's.", "columns": ["element", "height_over_the_boundary_A", "in_each_repeat", "bonds", "shortest_bond_A", "mean_bond_A", "voronoi_volume_A3", "bader_charge_e"], "rows": [["Si", 0.38, 2, 4, 2.36, 2.39, 21.2, -0.03], ["Si", 0.91, 2, 4, 2.34, 2.38, 21.2, -0.03], ["Si", 1.89, 2, 4, 2.33, 2.36, 20.6, -0.05], ["Si", 0.99, 2, 4, 2.33, 2.35, 20.0, 0.02], ["Si", 1.69, 2, 4, 2.37, 2.38, 21.2, 0.01], ["Si", 2.56, 2, 4, 2.37, 2.38, 21.3, 0.01], ["Si", 2.74, 2, 4, 2.32, 2.33, 19.4, 0.01], ["Si", 3.57, 2, 4, 2.33, 2.36, 19.8, -0.01], ["Si", 3.51, 2, 4, 2.32, 2.35, 20.1, 0.02], ["Si", 4.32, 2, 4, 2.35, 2.37, 20.4, 0.01], ["Si", "bulk", null, 4, 2.36, 2.36, 20.2, 0.0]]}, "band_edges_eV": {"about": "The bicrystal's levels are of its sampled k-points alone, which can miss their extremes by tenths of an eV, and a level within about 0.05 eV of an edge can't be told from it. The grains' edges are the perfect crystal's, aligned by the potentials at the atoms in their middles, and where the grains differ, the edge nearer to midgap is taken, and their offset alone narrows the cell's gap. A level beyond its edge, or a gap wider than the crystal's, comes from that sampling or the thin grains, and means only that no level was found in the gap there.", "r²SCAN": {"gap": 1.13, "the_perfect_crystal's_gap": 0.8, "highest_filled_level_over_the_valence_edge": -0.22, "lowest_empty_level_over_the_conduction_edge": 0.11}, "HSE06": {"gap": 1.5, "the_perfect_crystal's_gap": 1.14, "highest_filled_level_over_the_valence_edge": -0.22, "lowest_empty_level_over_the_conduction_edge": 0.14}, "PBEsol": {"gap": 0.85, "the_perfect_crystal's_gap": 0.5, "highest_filled_level_over_the_valence_edge": -0.22, "lowest_empty_level_over_the_conduction_edge": 0.13}}, "r²SCAN_other_forms": [{"repeat_in_coincidence_cells": 1, "boundary_energy_J_m2": 0.49, "excess_volume_A3_per_A2": 0.06}], "r²SCAN_structure": {"about": "The relaxed bicrystal, in Cartesian Å. One boundary lies at z = 15.64, and the other at about 0.", "cell": [[5.444, 0.0, 0.0], [0.0, 8.608, 0.0], [0.0, 0.0, 31.271]], "atoms": ["Si 4.72 3.43 0.38", "Si 2.91 1.88 0.91", "Si 3.71 5.47 0.99", "Si 5.14 7.25 1.69", "Si 1.07 3.03 1.89", "Si 3.83 0.43 2.56", "Si 2.35 4.78 2.74", "Si 1.03 6.52 3.51", "Si 5.19 2.08 3.57", "Si 2.44 8.22 4.32", "Si 3.79 3.85 4.37", "Si 5.13 5.60 5.21", "Si 1.10 1.28 5.29", "Si 3.77 7.32 6.08", "Si 2.44 3.02 6.11", "Si 1.06 4.75 6.93", "Si 5.16 0.41 6.97", "Si 2.42 6.46 7.82", "Si 3.81 2.15 7.82", "Si 5.16 3.90 8.66", "Si 1.06 8.16 8.70", "Si 2.44 1.28 9.52", "Si 3.77 5.59 9.56", "Si 1.10 3.02 10.35", "Si 5.13 7.31 10.42", "Si 3.79 0.46 11.27", "Si 2.44 4.69 11.32", "Si 5.19 2.22 12.06", "Si 1.03 6.39 12.12", "Si 2.35 8.14 12.89", "Si 3.83 3.88 13.08", "Si 1.07 1.28 13.75", "Si 5.14 5.67 13.94", "Si 3.71 7.44 14.65", "Si 2.91 2.43 14.73", "Si 4.72 0.88 15.25", "Si 0.73 5.18 16.02", "Si 2.53 6.73 16.55", "Si 1.74 3.14 16.62", "Si 0.31 1.36 17.33", "Si 4.37 5.58 17.53", "Si 1.62 8.18 18.19", "Si 3.10 3.83 18.38", "Si 4.42 2.08 19.15", "Si 0.26 6.53 19.21", "Si 3.01 0.39 19.96", "Si 1.66 4.76 20.00", "Si 0.32 3.00 20.85", "Si 4.35 7.33 20.93", "Si 1.67 1.29 21.71", "Si 3.00 5.59 21.75", "Si 4.38 3.86 22.57", "Si 0.29 8.20 22.61", "Si 3.03 2.15 23.45", "Si 1.63 6.46 23.45", "Si 0.29 4.71 24.30", "Si 4.38 0.45 24.34", "Si 3.00 7.33 25.16", "Si 1.67 3.02 25.20", "Si 4.35 5.59 25.98", "Si 0.32 1.30 26.06", "Si 1.66 8.15 26.90", "Si 3.01 3.92 26.95", "Si 0.26 6.39 27.70", "Si 4.42 2.22 27.76", "Si 3.10 0.47 28.53", "Si 1.62 4.73 28.71", "Si 4.37 7.33 29.38", "Si 0.31 2.94 29.58", "Si 1.74 1.17 30.29", "Si 2.53 6.18 30.36", "Si 0.73 7.73 30.89"]}, "run_times": ["search for the boundary's low forms, on Tersoff's potential for silicon (in LAMMPS) and the learned potential PET-MAD: 409 s on 16 vCPUs (AMD EPYC).", "search for the boundary's low forms, on Kumagai's potential for silicon (in LAMMPS) and the learned potential PET-MAD: 423 s on 16 vCPUs (AMD EPYC).", "r²SCAN relaxation of the bulk, in our DFT code (2 atoms): 4 s on 16 vCPUs (AMD EPYC).", "r²SCAN relaxation of one form of the boundary, with single points of it and of the perfect crystal, in our DFT code, 2 runs (72 atoms): 28 to 37 s each on 16 vCPUs (AMD EPYC).", "search for the boundary's lowest vacancy and self-interstitial, on the search's potentials (144 atoms): 74 s on 16 vCPUs (AMD EPYC).", "r²SCAN relaxation of the boundary's supercell, in our DFT code, 2 runs (144 atoms): 15 to 18 s each on 16 vCPUs (AMD EPYC).", "search for the weakest cut, on the learned potential PET-MAD (72 atoms): 74 s on 16 vCPUs (AMD EPYC).", "r²SCAN relaxation and single point of the cleaved cell, in our DFT code, 2 runs (72 atoms): 55 to 370 s each on 16 vCPUs (AMD EPYC).", "r²SCAN single points of the bicrystal and the perfect crystal, in our DFT code, 2 runs (72 atoms): 40 to 61 s each on 16 vCPUs (AMD EPYC).", "HSE06 relaxation of the bulk, in our DFT code (2 atoms): 17 s on 16 vCPUs (AMD EPYC).", "HSE06 single points of the bicrystal and the perfect crystal, in our DFT code (72 atoms): 22 s on one H200.", "HSE06 single point of the cleaved cell, in our DFT code (72 atoms): 20 s on one H200.", "PBEsol relaxation of the bulk, in our DFT code (2 atoms): 4 s on 16 vCPUs (AMD EPYC).", "PBEsol single points of the bicrystal and the perfect crystal, in our DFT code (72 atoms): 34 s on 16 vCPUs (AMD EPYC).", "PBEsol single point of the cleaved cell, in our DFT code (72 atoms): 29 s on 16 vCPUs (AMD EPYC).", "r²SCAN and RPA single points of the bicrystal and the perfect crystal, in our DFT code (72 atoms): 284 s on one H200."]}